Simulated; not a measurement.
{"property": "nucleation of a metal on a surface: a small cluster, flat against heaped", "metal": "Sn", "atoms": 3, "substrate": "bare Ge(100), with buckled dimers (p(2×2))", "series": ["Sn clusters on bare Ge(100), with buckled dimers (p(2×2)), by the number of atoms", "Clusters of 3 atoms on bare Ge(100), with buckled dimers (p(2×2)), by the metal", "Clusters of 3 Sn atoms, by the substrate"], "slab": "The slab was cut from the bulk crystal, with 7 atomic layers and an H-capped back. The lowest 2 layers and their H are held. Its cell has 72 atoms. The p(2×2) buckling stands in for the real face's closely related c(4×2).", "method": "Plane-wave PAW DFT, with a dipole correction, a 2×2 k-mesh shifted off Γ and 0.03 eV of Gaussian smearing, from which the energies are extrapolated to none. r²SCAN+rVV10 (cutoff 510 eV) chose the structures. PBEsol (510 eV) and rev-vdW-DF2 (510 eV) relaxed those again wherever they give a value, with no wider search. All are on r²SCAN+rVV10's lattice. In the DFT code each final energy had a search for lower electronic states with collinear spins, which doesn't try every magnetic order. There is no spin–orbit, zero-point or thermal term, and no vibrations were calculated. The free atom is in each method's lowest state, which needn't be the real atom's.", "search": "The learned potentials PET-MAD-S v1.6.0 and PET-OMat-S v1.0.0 (with D3) and a third one relaxed 390 random, grown and altered starts, and any that split or came within 4.3 Å of its periodic image was dropped. r²SCAN+rVV10 at 450 eV on a 1×1 k-mesh shifted off Γ began to relax 17 of their low structures, and went on with 3, of which 3 had the full settings. A potential also chose some of the relaxations' steps, but every structure here ends on DFT's own forces (at most 0.06 eV/Å, or 0.08 in the other relaxed methods).", "definitions": "A cluster is heaped if an atom sits on top of others, or stands over 1.2 Å above one and clearly further from the slab, so an upright one counts. Any other is called flat, and can be tilted, puckered or even three-dimensional. Either may be a saddle. One under which a bond of the slab has parted counts apart, as reacted. Reactions, alloying and defects weren't searched for. But for their difference, the energies are of the lower of flat and heaped, and a positive binding is a gain.", "known_errors": "This method missed our own marks against measurements. In r²SCAN+rVV10, dimers' binding on metals had a median error of 47% (0.09 eV; always guessing the measured median gives 34%), too strong in 6 of 14, with the right sign in 10 of 11 changes over 0.1 eV. Lone atoms' binding, nearly all on metals, had a median error of 26% (0.53 eV; always guessing the measured median gives 15%), too strong in 21 of 26, with the right sign in 48 of 62 changes over 0.1 eV. Whether the flat cluster of six is the lower gave the observed wetting in 50 of 59 pairs, and wrongly said 'wets' in 9 and 'does not wet' in 0, while guessing that metals alone are wetted gets 50. No nitride, silica or passivated face was among these. A search of twice the effort from another seed, on 25 random pairs of this sort, ended over 0.1 eV lower for 8 of 129 structures and as much higher for 1 (by at most 1.2 eV, or 11% of that one's binding against free atoms). It found 6 forms that the first hadn't, and missed 3. With a denser mesh (and a metal one layer thicker) or a wider sheet, the binding per atom of 12 clusters of four against free atoms moved by at most 0.09 eV (2%). Heaped less flat moved by at most 0.11 eV (10% of its mean size), but for one case whose new search missed the lowest heap, by 2.0 eV.", "doubts": ["Some of these results are doubtful; see the notes after them."], "note": "Its flat form's atoms differ in height by 0.8 Å, so that form isn't a level layer.", "energies_eV": {"heaped less flat, for the whole cluster (positive if flat is lower)": {"r²SCAN+rVV10": 1.8, "PBEsol": 1.68, "rev-vdW-DF2": 1.58}, "binding per atom, against lone adatoms": {"rev-vdW-DF2": 0.31}, "binding of the last atom, against a lone adatom": {"r²SCAN+rVV10": 0.45, "rev-vdW-DF2": 0.41}, "binding per atom, against free atoms": {"r²SCAN+rVV10": 3.57, "PBEsol": 3.68, "rev-vdW-DF2": 3.41}}, "agreement_on_the_sign": {"heaped less flat, for the whole cluster (positive if flat is lower)": "all 3 methods agree", "binding per atom, against lone adatoms": "all 3 methods agree"}, "structures_in_r²SCAN+rVV10": {"surface_cell_ang": [[11.31, 0.0], [0.0, 11.31]], "flat": {"shape": "a line", "raised_atoms": 0, "distances_between_neighbours_ang": [3.09, 3.2], "each_atom's_nearest_in_the_slab_ang": ["Ge 2.74, Ge 2.74, Ge 2.87", "Ge 2.75, Ge 2.75, Ge 2.92", "Ge 2.79, Ge 2.79"], "heights_over_the_clean_slab's_highest_atom_but_H_ang": [0.95, 0.86, 1.71], "largest_move_of_a_slab_atom_but_H_ang": 1.0, "bader_charge_e": 0.86, "atoms'_Hirshfeld_moments_muB": [0.0, 0.0, 0.0], "moment_of_the_cell_muB": 0.0, "highest_filled_and_lowest_empty_level_on_the_mesh_from_the_vacuum_eV": [-4.6, -4.01], "binding_within_the_cluster_lifted_off_and_frozen_eV": 3.95, "binding_of_that_frozen_cluster_to_the_slab_eV": 6.76, "distance_to_its_periodic_image_ang": 8.2, "atoms_from_its_middle_ang": ["Sn -2.18 2.18 -0.22", "Sn 0.00 0.00 -0.31", "Sn 2.18 -2.18 0.54"], "nearest_slab_atoms_ang": ["Ge -4.52 1.80 -1.60", "Ge -1.79 4.52 -1.60", "Ge 2.21 0.60 -1.83", "Ge -0.60 -2.21 -1.83", "Ge 1.27 -3.88 -1.48", "Ge 3.88 -1.27 -1.48", "Ge -2.61 2.62 -3.03", "Ge 0.36 -0.36 -3.19"]}, "heaped": {"shape": "planar", "raised_atoms": 1, "distances_between_neighbours_ang": [2.81, 2.82, 3.04], "each_atom's_nearest_in_the_slab_ang": ["Ge 4.69", "Ge 2.74, Ge 2.83", "Ge 2.63, Ge 2.91"], "heights_over_the_clean_slab's_highest_atom_but_H_ang": [4.05, 1.53, 1.84], "largest_move_of_a_slab_atom_but_H_ang": 0.55, "bader_charge_e": 0.4, "atoms'_Hirshfeld_moments_muB": [0.0, 0.0, 0.0], "moment_of_the_cell_muB": 0.0, "highest_filled_and_lowest_empty_level_on_the_mesh_from_the_vacuum_eV": [-4.56, -4.0], "binding_within_the_cluster_lifted_off_and_frozen_eV": 5.57, "binding_of_that_frozen_cluster_to_the_slab_eV": 3.34, "distance_to_its_periodic_image_ang": 8.3, "atoms_from_its_middle_ang": ["Sn -0.01 0.16 1.58", "Sn -0.05 1.43 -0.94", "Sn 0.06 -1.59 -0.63"], "nearest_slab_atoms_ang": ["Ge 0.66 -2.19 -3.12", "Ge 1.65 2.31 -2.91", "Ge -1.05 -0.27 -2.98"]}}, "lone_adatom": {"binding_against_the_free_atom_eV": {"r²SCAN+rVV10": 3.19, "PBEsol": 3.29, "rev-vdW-DF2": 3.1}, "in_r²SCAN+rVV10": {"each_atom's_nearest_in_the_slab_ang": ["Ge 2.68, Ge 2.77, Ge 2.83"], "heights_over_the_clean_slab's_highest_atom_but_H_ang": [0.8], "largest_move_of_a_slab_atom_but_H_ang": 0.51, "bader_charge_e": 0.43, "atoms'_Hirshfeld_moments_muB": [0.0], "moment_of_the_cell_muB": 0.0, "highest_filled_and_lowest_empty_level_on_the_mesh_from_the_vacuum_eV": [-4.84, -4.37]}}, "free_atom's_unpaired_electrons": {"r²SCAN+rVV10": 2.0, "PBEsol": 2.0, "rev-vdW-DF2": 2.0, "HSE06+D3(BJ)": 2.0}, "clean_slab_in_r²SCAN+rVV10": {"band_edges_from_the_vacuum_on_a_2x2_mesh_through_Gamma_eV": [-4.95, -4.65]}, "other_runs": "Those of the lone adatom, the clean slab and the other references are in this pair's record of two atoms, and each smaller cluster's in its own.", "notes_on_the_results": {"doubts": ["The program questioned the state or energy of the free atom in PBEsol (fractionally_occupied_shell) and the free atom in rev-vdW-DF2 (fractionally_occupied_shell)."]}, "run_times": ["relaxations with a learned potential, and not DFT, 4 runs (75 atoms): 1 to 12 s each on one shared H100.", "search for a cluster's structures on the learned potential PET-MAD-S v1.6.0 (75 atoms): 487 s on 8 vCPUs (AMD EPYC).", "search for a cluster's structures on the learned potential PET-OMat-S v1.0.0 (75 atoms): 246 s on 8 vCPUs (AMD EPYC).", "r²SCAN+rVV10 points of a first look at a cluster, in the DFT code, 12 runs (75 atoms): 11 to 24 s each on one H100.", "r²SCAN+rVV10 points of a first look at a cluster (first steps chosen on PET-MAD-S v1.6.0, corrected to them), in the DFT code, 3 runs (75 atoms): 18 to 30 s each on one H100.", "r²SCAN+rVV10 points of a first look at a cluster (first steps chosen on PET-OMat-S v1.0.0, corrected to them), in the DFT code, 2 runs (75 atoms): 16 to 20 s each on one H100.", "r²SCAN+rVV10 points that relax a cluster, in the DFT code, 2 runs (75 atoms): 8 to 9 s each on one H100.", "r²SCAN+rVV10 points that relax a cluster (first steps chosen on PET-MAD-S v1.6.0, corrected to them), in the DFT code (75 atoms): 21 s on one H100.", "r²SCAN+rVV10 points that relax a cluster, with the search for lower states, in the DFT code, 2 runs (75 atoms): 19 to 20 s each on one H100.", "r²SCAN+rVV10 points that relax a cluster, with the search for lower states (first steps chosen on PET-MAD-S v1.6.0, corrected to them), in the DFT code (75 atoms): 42 s on one H100.", "PBEsol points that relax a cluster, with the search for lower states, in the DFT code, 2 runs (75 atoms): 19 to 20 s each on one H100.", "rev-vdW-DF2 points that relax a cluster, with the search for lower states, in the DFT code, 2 runs (75 atoms): 18 to 23 s each on one H100.", "r²SCAN+rVV10 single points of a cluster lifted off its slab, with the search for lower states, in the DFT code, 2 runs (3 atoms): 12 to 15 s each on one H100."]}